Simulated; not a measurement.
{"formula": "Mg8Al3", "space_group": "P-1", "property": "orbital make-up of the electronic states", "method": {"name": "r²SCAN, with Löwdin's projections of the states", "program": "our DFT code", "known_error": "In our tests on 61 crystals, our DFT code and VASP agreed within 0.05 eV on a centre and 1 point on a share nine times in ten, but another choice of orbitals often changes a share by 10 to 60% of itself, and typically moves a centre by 0.1 eV, or by 0.3 for an early metal's d and 0.7 for a metal's p."}, "notes": ["Our DFT code projects the states on free atoms' orbitals, made orthogonal by Löwdin's method, and our own script averages over energy, so counts and shares are approximate.", "A shell's centre is the mean energy of the middle 80% of its filled states, over all its element's atoms, and its marks are the means around their 10% and 90% points. Its count includes its share of the bonds, so a formally empty shell has one too.", "Energies are from the Fermi level, and states are counted down to −17 eV. A shell may have gaps between its marks, so its centre is a mean and needn't be a level. Weight in a distant band can pull a mark far out, and the centre too.", "Densities of states are of both spins, and are converged to about 5%, except beside narrow peaks and in dips. Those at the Fermi level are averaged over about 0.1 eV, so beside a steep edge they take in its tail."], "caution": "Some of these results are doubtful; see the notes after them.", "structure": {"cell": {"a": 8.127, "b": 8.262, "c": 8.378, "alpha": 69.75, "beta": 77.81, "gamma": 61.76}, "sites": [["Mg", "2i", 0.0099, 0.0944, 0.6413], ["Mg", "2i", 0.0348, 0.6232, 0.1034], ["Mg", "2i", 0.1281, 0.6458, 0.6964], ["Mg", "2i", 0.3113, 0.22, 0.3361], ["Mg", "2i", 0.3127, 0.9839, 0.1162], ["Mg", "2i", 0.3227, 0.1732, 0.7103], ["Mg", "2i", 0.3484, 0.7224, 0.8886], ["Mg", "2i", 0.3869, 0.5586, 0.3354], ["Al", "1a", 0, 0, 0], ["Al", "1g", 0, 0.5, 0.5], ["Al", "2i", 0.3398, 0.34, 0.961], ["Al", "2i", 0.3471, 0.8396, 0.5025]], "relaxed_in": "r²SCAN", "starting_structure": "a guess, made by putting other elements into another crystal's structure, and relaxing or resizing it with learned potentials"}, "values": {"filled_shells": {"Al 3p": {"electrons_per_atom": 3.8, "centre_eV": -2.45, "lower_mark_eV": -4.8, "upper_mark_eV": -0.6}}, "states_at_the_fermi_level_per_eV_per_atom": 0.35, "mean_states_per_eV_per_atom_in_ranges_from_the_fermi_level": {"−1.5 to 0 eV": 0.35, "−0.3 to 0 eV": 0.34, "0 to 0.3 eV": 0.36, "0 to 1.5 eV": 0.39}, "shares_at_the_fermi_level_percent": {"Al 3p": 38, "the rest": 62}, "states_at_the_fermi_level_per_eV_per_atom_of_its_element": {"Al 3p": 0.49}}, "ground_state": {"method": "r²SCAN", "program": "our DFT code", "energy_above_hull_meV_per_atom": 35, "magnetic_order": "none"}, "notes_on_the_results": {"notes": ["Within 1.5 eV of the Fermi level the density of states, per eV and atom and averaged over about 0.1 eV, is highest (0.45) at the upper end of that range. Within 1.5 eV of the Fermi level it is lowest (0.33) at −0.10 eV.", "The rest of the states lies in shells that aren't named, such as most elements' outer s, or in no orbital, as between the atoms. At the Fermi level it is so large that the named shells are a poor description. Most metals' empty p shells aren't projected on, so their neighbours' counts and shares take in part of that weight."]}, "run_times": {"this_property": ["Our DFT code, r²SCAN single point with density of states (22 atoms, 5×5×5 k-mesh, 810-point k-mesh for the density of states): 76 s on 16 vCPUs (AMD EPYC)."]}}